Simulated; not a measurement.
{"property": "energy of slip along a plane", "host": "GaSb", "host_structure": "zinc-blende", "slip": "slip by 1/6[1 1 -2] on (1 1 1), in the glide set", "series": ["The slip by 1/6[1 1 -2] on (1 1 1), in the glide set in zinc-blende crystals", "Slip in zinc-blende GaSb"], "definition": "It's the generalised stacking-fault energy: the excess over the perfect crystal, for each unit of area, as the crystal above a plane slips on that below. Its highest value is the unstable fault energy, and isn't a dislocation's Peierls barrier. On the straight path the atoms and the cell relax only along the normal. No atom relaxes along the vector, and the plane keeps its smallest cell, so a lower route may exist.", "method": "r²SCAN, with plane waves and PAW, in a leaning periodic cell of 12 atoms with no vacuum, and one slip plane in its 21 Å. The learned potential PET-MAD mapped 99 shifts, up to 0.9 Å to either side of the straight path. It found no route over 4% lower, and r²SCAN's top fell by under 2% when it was shaken and freed sideways. The plane waves faded out smoothly about a cutoff of 360 eV, with Gaussian smearing of 0.05 eV, and energies are taken to zero width. It was relaxed on 6×6×1 k-points, and its energy is on 11×11×1. The DFT code's search for lower electronic states ran on each final structure, and included magnetic ones. HSE06, PBEsol and LDA repeated the highest points and the end as single points on r²SCAN's structures, at 300, 300 and 300 eV. The structures were scaled by 0.997 for PBEsol and 0.986 for LDA, which brings the pure host to that functional's own volume. HSE06 took the coarser mesh, and its energies add r²SCAN's change from that to the finer one. There is no spin–orbit coupling, and no vibration or temperature. Neighbours are listed out to 3.24 Å, or to 1.22 times the nearest one's distance if that is more.", "known_errors": "The energy of slip hasn't been checked against measurements. Cells half as long again moved six curves' tops by 0.3% on average. A search on a wider grid, with about four times the points, found no lower unbroken path for any of 20 curves drawn at random.", "doubts": ["Some of these results are doubtful; see the notes after them."], "geometry_r2SCAN": {"vector_in_the_printed_cells_ang": [2.168, 1.252, 0.0], "its_length_ang": 2.504, "gap_between_the_atomic_planes_ang": 0.885}, "straight_path": {"highest_energy_mJ_per_m2": {"r2SCAN": 1115, "HSE06": 1137, "PBEsol": 1056, "LDA": 1111}, "agreement": "The methods agree on the sign. They span 81, or 7% of their mean size.", "its_share_of_the_vector": 0.5, "steepest_slope_r2SCAN_GPa": 14.99, "curve_r2SCAN": {"share_of_the_vector": [0.1, 0.2, 0.3, 0.4, 0.5, 0.6, 0.7, 0.8, 0.9, 1.0], "energy_mJ_per_m2": [184, 546, 864, 1051, 1115, 1064, 887, 580, 228, 52.6], "restoring_stress_GPa": [12.8, 14.48, 10.23, 5.0, 0.26, -4.56, -9.73, -14.09, -12.5, 0.0], "expansion_along_the_normal_ang": [0.03, 0.11, 0.21, 0.29, 0.32, 0.28, 0.21, 0.13, 0.07, 0.03], "gap_on_the_mesh_eV": [0.47, 0.05, 0.0, 0.0, 0.0, 0.0, 0.0, 0.09, 0.38, 0.67], "shortest_distance_across_the_plane_ang": ["Sb–Ga 2.57", "Sb–Ga 2.53", "Sb–Ga 2.52", "Sb–Ga 2.52", "Sb–Ga 2.52", "Sb–Ga 2.52", "Sb–Ga 2.52", "Sb–Ga 2.53", "Sb–Ga 2.57", "Sb–Ga 2.66"]}, "at_the_highest_point_r2SCAN": {"on_the_coarser_mesh_mJ_per_m2": 1115, "nearest_inequivalent_atoms": [{"element": "Sb", "height_ang": -4.15, "neighbours_ang": "3 Ga at 2.653, 1 Ga at 2.660", "bader_charge_e": -0.36}, {"element": "Ga", "height_ang": -3.28, "neighbours_ang": "1 Sb at 2.633, 3 Sb at 2.653", "bader_charge_e": 0.4}, {"element": "Sb", "height_ang": -0.64, "neighbours_ang": "2 Ga at 2.520, 1 Ga at 2.633", "bader_charge_e": -0.43}, {"element": "Ga", "height_ang": 0.64, "neighbours_ang": "2 Sb at 2.520, 1 Sb at 2.624", "bader_charge_e": 0.38}, {"element": "Sb", "height_ang": 3.27, "neighbours_ang": "1 Ga at 2.624, 3 Ga at 2.654", "bader_charge_e": -0.36}, {"element": "Ga", "height_ang": 4.15, "neighbours_ang": "4 Sb at 2.654", "bader_charge_e": 0.38}], "cell_ang": [[4.336, 0.0, 0.0], [2.168, 3.755, 0.0], [1.084, 0.626, 21.566]], "atoms_ang": ["Ga 2.168 1.252 0.347", "Sb 2.168 1.252 3.004", "Ga 4.336 2.504 3.888", "Sb 4.336 2.504 6.548", "Ga 6.504 3.755 7.425", "Sb 6.504 3.755 10.058", "Ga 3.252 1.878 11.343", "Sb 3.252 1.878 13.968", "Ga 5.420 3.129 14.848", "Sb 5.420 3.129 17.501", "Ga 1.084 0.626 18.379", "Sb 1.084 0.626 21.033"]}}, "energy_at_the_straight_path's_end_mJ_per_m2": {"r2SCAN": 52.6, "HSE06": 47.4, "PBEsol": 48.8, "LDA": 51.1}, "perfect_crystal_r2SCAN": {"space_group": "F-43m (216)", "unstrained_cell_to_which_the_indices_refer": {"a_ang": 6.132, "b_ang": 6.132, "c_ang": 6.132, "alpha": 90.0, "beta": 90.0, "gamma": 90.0}, "bulk_modulus_at_fixed_shape_and_sites_GPa": 54, "unstrained_gap_eV": 0.42, "atoms": [{"element": "Ga", "neighbours_ang": "4 Sb at 2.655", "bader_charge_e": 0.38}, {"element": "Sb", "neighbours_ang": "4 Ga at 2.655", "bader_charge_e": -0.38}]}, "notes_on_the_results": {"doubts": ["In HSE06 the DFT code warned of gap_may_close. That is a numerical caution on a cell with little or no gap, and not a finding."]}, "run_times": ["r²SCAN relaxation of the perfect crystal, in the DFT code (2 atoms): 9 s on 8 vCPUs (AMD EPYC).", "a search of paths of slip on the learned potential PET-MAD (8 atoms): 16 s on 16 vCPUs (AMD EPYC).", "r²SCAN single points of the perfect crystal, in the DFT code (12 atoms): 19 s on 8 vCPUs (AMD EPYC).", "r²SCAN relaxations and single points along a slip, in the DFT code, 2 runs (12 atoms): 105 to 632 s each on 16 vCPUs (Intel Xeon).", "HSE06 single points on r²SCAN's structures, in the DFT code (12 atoms): 83 s on 16 vCPUs (AMD EPYC).", "PBEsol search for the perfect crystal's volume, in the DFT code (2 atoms): 5 s on 8 vCPUs (AMD EPYC).", "PBEsol single points on r²SCAN's structures, in the DFT code (12 atoms): 29 s on 16 vCPUs (AMD EPYC).", "LDA search for the perfect crystal's volume, in the DFT code (2 atoms): 4 s on 8 vCPUs (AMD EPYC).", "LDA single points on r²SCAN's structures, in the DFT code (12 atoms): 62 s on 16 vCPUs (Intel Xeon)."]}